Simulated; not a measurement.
{"formula": "RbRu2(P2O7)2", "space_group": "P-1", "property": "altermagnetism and spin splitting", "method": {"name": "r²SCAN", "program": "dft", "known_error": "Its classing of a given order agreed with a second analysis for all 137 antiferromagnets in our tests, so it is as sure as the calculated order and structure."}, "notes": ["These values belong to the calculated collinear order, which may well not be the real one, and another order would have others.", "The remaining notes are on the crystal's structure and ground state.", "r²SCAN can choose the wrong magnetic order, or give one to a crystal that really has none."], "caution": "The crystal's structure or ground state is in some doubt; see the notes after the results.", "structure": {"cell": {"a": 4.816, "b": 7.274, "c": 7.887, "alpha": 91.08, "beta": 92.51, "gamma": 105.62}, "sites": [["Rb", "1a", 0, 0, 0], ["Ru", "1b", 0, 0, 0.5], ["Ru", "1e", 0.5, 0.5, 0], ["P", "2i", 0.0281, 0.6189, 0.752], ["P", "2i", 0.3815, 0.7541, 0.311], ["O", "2i", 0.0965, 0.8047, 0.6633], ["O", "2i", 0.1198, 0.3668, 0.0817], ["O", "2i", 0.1879, 0.5471, 0.3618], ["O", "2i", 0.1958, 0.8939, 0.3145], ["O", "2i", 0.3057, 0.5599, 0.7899], ["O", "2i", 0.3665, 0.2035, 0.5607], ["O", "2i", 0.4655, 0.7386, 0.1253]], "relaxed_in": "r²SCAN", "starting_structure": "a guess, made by putting other elements into another crystal's structure, and relaxing or resizing it with learned potentials"}, "values": {"is_altermagnet": false, "largest_spin_moment_within_a_sphere_μB": 1.03}, "ground_state": {"method": "r²SCAN", "program": "dft", "energy_above_hull_meV_per_atom": 0, "magnetic_order": "antiferromagnetic"}, "notes_on_the_results": {"notes": ["In the calculated order, spins are opposed in all of the Ru1–Ru1 pairs at 4.82 Å and in all of the Ru2–Ru2 pairs at 4.82 Å. An element's sites are numbered as they come in the structure. The real crystal's pattern can be another.", "It isn't an altermagnet, since a translation takes one spin's atoms to the other's, which makes the two spins' bands the same at every k-point. None of the orders that were searched is one.", "The remaining notes are on the crystal's structure and ground state.", "Without a U, the gap in r²SCAN of a compound with moments on an open d shell can be several times too narrow.", "The ground state leaves out spin–orbit coupling, which is strong on Ru, and can change or remove the moments, and with them the order and any gap."]}}